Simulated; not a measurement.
{"series": "incorporation of an adatom, as the face changes (dopant: Al; its sublattice: cation sites; crystal: GaN; cover: none)", "what_changes": "the face", "about": "These values are gathered from the members' own records, and the series may have further members that aren't given here. A pair of members is compared in the methods that have both. The methods disagree on it if two put it in opposite orders, each by more than any stated margin, and it's otherwise too close to tell if one is within that margin. Signs are counted likewise. A percentage is null where the mean size is within the margin. Agreement between methods doesn't show that they're right.", "quantities": [{"quantity": "the incorporation energy, in eV", "methods_and_checks": ["Plane-wave PAW DFT on slabs in the DFT code, with no zero-point terms. A learned potential proposed the structures, r²SCAN+rVV10 converged them, and any other method is a single point on those. This sort of energy hasn't been checked against measurements. RPBE has no dispersion term, so can put a state that dispersion binds, as it does a large adsorbed molecule, far too high. The methods' agreement is therefore also counted without it."], "members": [{"member": "(10-10)", "r²SCAN+rVV10": -1.68, "HSE06-D3(BJ)": -1.67, "rev-vdW-DF2": -1.73, "RPBE": -1.74}, {"member": "(11-20)", "note": "Its own record lists a doubt.", "r²SCAN+rVV10": -1.74, "HSE06-D3(BJ)": -1.69, "rev-vdW-DF2": -1.73, "RPBE": -1.7}], "agreement": {"margin": 0.03, "all methods but RPBE": {"on_each_member's_sign": {"agree": 2, "disagree": 0}, "on_each_pair's_order": {"agree": 0, "disagree": 0, "too_close_to_tell": 1}}, "all methods": {"on_each_member's_sign": {"agree": 2, "disagree": 0}, "on_each_pair's_order": {"agree": 0, "disagree": 1}}, "HSE06-D3(BJ) against r²SCAN+rVV10": {"on_each_member's_sign": {"agree": 2, "disagree": 0}, "on_each_pair's_order": {"agree": 0, "disagree": 0, "too_close_to_tell": 1}, "mean_difference": 0.03, "mean_absolute_difference_as_percent_of_the_mean_size": 1.8, "mean_absolute_difference_in_changes_between_members_as_percent_of_their_mean_size": 66.7}, "rev-vdW-DF2 against r²SCAN+rVV10": {"on_each_member's_sign": {"agree": 2, "disagree": 0}, "on_each_pair's_order": {"agree": 0, "disagree": 0, "too_close_to_tell": 1}, "mean_difference": -0.02, "mean_absolute_difference_as_percent_of_the_mean_size": 1.8, "mean_absolute_difference_in_changes_between_members_as_percent_of_their_mean_size": 100.0}, "RPBE against r²SCAN+rVV10": {"on_each_member's_sign": {"agree": 2, "disagree": 0}, "on_each_pair's_order": {"agree": 0, "disagree": 1}, "mean_difference": -0.01, "mean_absolute_difference_as_percent_of_the_mean_size": 2.9, "mean_absolute_difference_in_changes_between_members_as_percent_of_their_mean_size": 166.7}}}]}